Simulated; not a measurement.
{"formula": "RaBi2O6", "space_group": "P-31m", "property": "effective masses", "method": {"name": "r²SCAN without spin–orbit coupling or phonons, as the bare bands' conductivity masses, averaged over each edge's carriers at 300 K", "program": "The DFT code and BoltzTraP2 26.3.1"}, "notes": ["A carrier's mass is the harmonic mean over directions.", "The distance to the next band is the least at one k-point, among the states within 0.1 eV of the edge.", "Spin–orbit coupling on its heavy atoms can change the masses markedly.", "Coordinates of k are in the reciprocal axes of the conventional cell.", "The remaining notes are on the crystal's structure and ground state.", "Nearly all the compounds of Ra from which the hull is built are copies of like elements' compounds, so a missing competing phase is likelier than usual.", "The gap in r²SCAN is typically 20 to 30% too narrow, by our tests."], "caution": "Some of these results are doubtful; see the notes after them.", "structure": {"cell": {"a": 5.624, "c": 5.964}, "sites": [["Ra", "1a", 0, 0, 0], ["Bi", "2d", "1/3", "2/3", 0.5], ["O", "6k", 0.3851, 0, 0.2999]], "relaxed_in": "r²SCAN", "starting_structure": "a guess, made by putting other elements into another crystal's structure, with its cell estimated from like compounds, by learned potentials and a fit to DFT's volumes"}, "values": {"electron_mass_mₑ": 0.44, "electron_masses_by_direction_mₑ": {"in the ab plane": 0.4, "along c": 0.54}, "electron_density_of_states_mass_mₑ": 0.43, "effective_density_of_conduction_states_at_300_K_per_cm3": 7e+18, "conduction_bottom_at": "Γ", "distance_to_the_next_conduction_band_eV": 2.09, "hole_mass_mₑ": 3.1, "hole_masses_by_direction_mₑ": {"in the ab plane": 3.4, "along c": 2.7}, "hole_density_of_states_mass_mₑ": 11, "effective_density_of_valence_states_at_300_K_per_cm3": 9.5e+20, "valence_top_at": "near k = (0.14, 0.14, 0.14)", "distance_to_the_next_valence_band_eV": 0.0}, "ground_state": {"method": "r²SCAN", "program": "dft", "energy_above_hull_meV_per_atom": 0, "magnetic_order": "none"}, "notes_on_the_results": {"notes": ["The remaining notes are on the crystal's structure and ground state.", "An estimate puts this formula's other structure higher. It rests on a stored DFT result in the DFT code's r²SCAN+rVV10, shifted by a fit to the scale of the DFT code's r²SCAN. Only the shift depends on a structure that a learned potential relaxed."], "on_the_method": {"known_error": "We have no test on bands as narrow as its holes', whose masses depend strongly on the functional, and whose real carriers often hop as small polarons, while in our tests the electrons' masses of 12 semiconductors were 8% off HSE06's."}}, "run_times": {"this_property": ["r²SCAN single point with band energies, 2 runs (9 atoms, 4×4×4 k-mesh): 7 s (bands at 1 k-point) and 15 s (bands at 55 k-points) on 4 vCPUs (Intel Xeon).", "r²SCAN single point with band energies, 4 runs (9 atoms, 4×4×4 k-mesh): from 7 s (bands at 290 k-points) to 15 s (bands at 320 k-points) on 16 vCPUs, summing to 47 s.", "BoltzTraP2, band interpolation and Boltzmann transport (9 atoms, 7 bands, 568 irreducible k-points): 8 s on 4 vCPUs (Intel Xeon).", "Together these used 15 vCPU-minutes."]}}